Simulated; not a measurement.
{"formula": "Sc6PdSe2", "space_group": "Pnma", "property": "magnetic ground state among collinear orders", "method": {"name": "r²SCAN", "program": "dft", "known_error": "On metals with no moment on V to Ni or in an f shell in our tests, it told rightly whether a magnet has a net moment or is an antiferromagnet in 4 of 7, gave moments to 7 of 18 that have no magnetic order, and made weak magnets' moments several times too large. Its competing phases and elements may have used any of our builds. Put on one zero, their energies agreed within 0.13 meV per atom in nine of ten, but about one magnetic run in fifty ended in another state."}, "values": {"magnetic_order": "none", "kind_of_order_is_decided_in_this_method": true, "net_moment_μB_per_formula_unit": 0.0}, "structure": {"cell": {"a": 19.733, "b": 3.682, "c": 10.352}, "sites": [["Sc", "4c", 0.0103, 0.25, 0.1134], ["Sc", "4c", 0.1097, 0.25, 0.8145], ["Sc", "4c", 0.1653, 0.25, 0.5243], ["Sc", "4c", 0.2636, 0.25, 0.2447], ["Sc", "4c", 0.3556, 0.25, 0.5693], ["Sc", "4c", 0.4688, 0.25, 0.8769], ["Pd", "4c", 0.4228, 0.25, 0.1342], ["Se", "4c", 0.126, 0.25, 0.2672], ["Se", "4c", 0.2333, 0.25, 0.9575]], "relaxed_in": "r²SCAN", "starting_structure": "a guess, made by putting other elements into another crystal's structure, and relaxing or resizing it with learned potentials"}, "ground_state": {"method": "r²SCAN", "program": "dft", "energy_above_hull_meV_per_atom": 0}, "notes_on_the_results": {"notes": ["No lower state came from starting with parallel or opposed spins."]}}